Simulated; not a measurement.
{"material": "Pnma SnSe(100) on P3₂21 CaIr₂P₂(10-10)", "family": "junctions of semiconductors and insulators", "design": {"substrate": "CaIr2P2", "film": "SnSe", "fit": 1}, "method": "One abrupt interface between two stoichiometric slabs in vacuum, at 0 K, with the film strained to the substrate. Indices are on the axes of each space group's standard setting. Each crystal was relaxed beforehand in r²SCAN+rVV10 in VASP. The learned potential PET-MAD ranked its faces and endings, and with D3 chose the arrangement, and but for magnetic metals and some other magnets set the film's thinning and inner displacements and each slab's far face, which DFT holds as they are. r²SCAN+rVV10 in our DFT code (PAW, 480 eV, dipole correction) relaxed up to 6 Å on each side of the interface, and the same atoms of each slab alone, for up to three pairs of endings. The values are those of the pair with the highest work of separation less the cost of its two cuts, which is the potential's less what the bare slabs gain in DFT. Band edges are those of the unstrained bulk crystals in HSE06, plus any spin–orbit shift from r²SCAN in VASP, lined up by the atoms' potentials in each slab's middle, and followed to the interface along any field there.", "check_against_measurements": {"summary": "The valence offsets were compared with published measurements on 103 pairs, whatever face was measured, and the conduction offsets on 40, many of them derived from measured gaps. They were 0.91 and 0.93 eV off (root mean square). Half of the valence offsets were within 0.38 eV, but 19 missed by over 1 eV, and the worst by 3.9 eV. Sorted afterwards, those with a face that is said to be made neutral by a partly filled plane, or with a warning of a field, did no better than predicting no change, and those with a gap of over 6 eV were about 1.2 eV off. The work and the dipole are unchecked. About a fifth of the library was added after this comparison: most of its magnets, ordered alloys and semimetals, every crystal of over 24 atoms, and those with Pr, Nd or a noble gas.", "properties": {"valence offset": {"bar": "missed, with a mean error in a change of 0.92 eV, against a bar of 0.35 and 1.76 for predicting no change", "least_change_taken_as_resolved": "0.95 eV"}, "conduction offset": {"bar": "missed, with a mean error in a change of 0.70 eV, against a bar of 0.35 and 1.42 for predicting no change", "least_change_taken_as_resolved": "0.95 eV"}}}, "warnings": ["Nothing tests how far the two crystals would react in time, or whether this interface could be grown. Other faces, endings or oxygen contents can give very different values."], "caution": "Some of these results are doubtful; see the notes after them.", "substrate": {"formula": "CaIr2P2", "space_group": "P3_221", "lattice_lengths_A": [6.59, 6.59, 7.04], "face": "(10-10)", "cells_in_the_ending": 1, "outer_planes_before_relaxing": "Ir, Ca at 0.7 Å, P at 1.0 Å, P at 1.7 Å (the cut goes through a plane of Ir₂, and leaves it partly filled, with Ir)", "on_the_relaxed_bare_face": "each element's outermost atom lies at a depth of 0.0 Å for Ir, 0.7 Å for Ca and 0.8 Å for P", "hse06_gap_eV": 0.67, "r2scan_rvv10_gap_without_spin_orbit_coupling_eV": 0.55, "spin_orbit_coupling_included": true, "bare_ionisation_energy_eV": 3.64, "bare_electron_affinity_eV": 2.97}, "film": {"formula": "SnSe", "space_group": "Pnma", "lattice_lengths_A": [11.486, 4.112, 4.608], "face": "(100)", "cells_in_the_ending": 1, "outer_planes_before_relaxing": "Sn, Se at 0.3 Å, Se at 2.7 Å", "on_the_relaxed_bare_face": "each element's outermost atom lies at a depth of 0.0 Å for Sn and 0.3 Å for Se", "note": "The lattice lengths are the unstrained crystal's, and the bare levels the strained film's.", "hse06_gap_eV": 0.98, "r2scan_rvv10_gap_without_spin_orbit_coupling_eV": 0.84, "spin_orbit_coupling_included": true, "bare_ionisation_energy_eV": 4.7, "bare_electron_affinity_eV": 3.71}, "fit": "5 cells of SnSe(100) on 2 of CaIr₂P₂(10-10), with [02-1] along [1-21-3], in 92.8 Å² and 200 atoms; the film is strained by +2.6% and −4.6% in the plane and +0.8% along its normal", "values": {"valence_offset_eV": -0.63, "conduction_offset_eV": -0.32, "work_of_separation_J_per_m2": 1.14, "shortest_distance_across_A": 2.58, "interface_dipole_eV": 0.42, "alignment": "staggered (type II), with the lower conduction edge in SnSe and the higher valence edge in CaIr₂P₂"}, "standard_errors": {}, "definitions": {"valence_offset_eV": "The film's valence edge less the substrate's.", "conduction_offset_eV": "The film's conduction edge less the substrate's.", "work_of_separation_J_per_m2": "The energy to part the interface into two relaxed slabs, with the film still strained.", "shortest_distance_across_A": "The shortest distance between an atom of the substrate and one of the film.", "interface_dipole_eV": "How far joining raises the film's levels against the substrate's, from where a common vacuum level puts them."}, "search": ["the learned potential PET-MAD, with D3's dispersion, relaxed 32 placings, and has a work of separation of 1.23 J/m² for this one", "CaIr₂P₂ ends, before relaxing and in one cell of its face, in Ir, Ca at 0.7 Å, P at 1.0 Å, P at 1.7 Å (the cut goes through a plane of Ir₂, and leaves it partly filled, with Ir)", "SnSe ends, before relaxing and in one cell of its face, in Sn, Se at 0.3 Å, Se at 2.7 Å"], "other_endings": [], "bonding": "shortest distance across 2.58 Å (Se–Ir, the film's atom first); contacts within 1.17 times their covalent radii and 0.7 Å of both atoms' shortest: Se–Ir 2.2 per nm² at 2.58–2.64 Å, Sn–P 3.2 per nm² at 2.63–2.82 Å, Sn–Ir 4.3 per nm² at 2.63–3.23 Å, Se–Ca 3.2 per nm² at 2.98–3.40 Å, Sn–Ca 2.2 per nm² at 3.14–3.30 Å", "structure": {"cell_A": [[6.59, 7.04, 0.0], [-6.59, 7.04, 0.0], [0.0, 0.0, 60.48]], "symbols": "Ir Ca P P Ir P Ca Ir Ir P Ir P P Ca Ir Ir Ca P P Ir P Ca Ir Ir P Ir P P Ca Ir Ir Ca P P Ir P Ca Ir Ir P Ir P P Ca Ir Ir Ca P P Ir P Ca Ir Ir P Ir P P Ca Ir Ir Ca P P Ir P Ca Ir Ir P Ir P P Ca Ir Ir Ca P P Ir P Ca Ir Ir P Ir P P Ca Ir Ir Ca P P Ir P Ca Ir Ir P Ir P P Ca Ir Ir Ca P P Ir P Ca Ir Ir P Ir P P Ca Ir Sn Se Se Sn Sn Se Se Sn Sn Se Se Sn Sn Se Se Sn Sn Se Se Sn Sn Se Se Sn Sn Se Se Sn Sn Se Se Sn Sn Se Se Sn Sn Se Se Sn Sn Se Se Sn Sn Se Se Sn Sn Se Se Sn Sn Se Se Sn Sn Se Se Sn Sn Se Se Sn Sn Se Se Sn Sn Se Se Sn Sn Se Se Sn Sn Se Se Sn", "substrate_atoms": 120, "positions_from_the_learned_potential_A": [[1.98, 5.87, 7.84], [-1.96, 6.99, 8.5], [3.18, 4.25, 8.66], [-4.72, 7.42, 9.3], [-3.66, 9.38, 9.9], [-1.34, 9.73, 9.8], [0.81, 4.68, 10.47], [4.32, 4.68, 10.69], [0.17, 1.18, 10.63], [5.24, 6.74, 11.29], [-3.68, 7.04, 11.44], [1.85, 2.03, 11.93], [2.93, 4.99, 12.55], [-1.91, 9.41, 12.78], [4.89, 5.87, 13.38], [1.6, 3.52, 13.56], [-5.28, 7.04, 14.06], [-0.36, 11.43, 14.38], [-1.5, 7.34, 15.04], [-0.45, 9.39, 15.55], [1.86, 2.65, 15.66], [3.98, 4.69, 16.32], [0.9, 4.69, 16.32], [-3.19, 8.21, 16.32], [1.86, 6.74, 16.98], [-0.45, 7.04, 17.1], [-1.5, 9.09, 17.6], [-0.36, 12.04, 18.26], [1.3, 2.35, 18.58], [1.6, 5.87, 19.09], [-1.7, 10.56, 19.27], [-1.99, 7.04, 19.77], [2.93, 4.39, 20.09], [-4.79, 7.34, 20.75], [-3.74, 9.39, 21.25], [-1.44, 9.69, 21.37], [0.69, 4.69, 22.03], [4.19, 4.69, 22.03], [0.1, 1.17, 22.03], [5.15, 6.74, 22.69], [-3.74, 7.04, 22.81], [1.8, 2.05, 23.31], [2.93, 5.0, 23.97], [-1.99, 9.39, 24.29], [4.89, 5.87, 24.79], [1.59, 3.53, 24.96], [-5.22, 7.02, 25.56], [-0.37, 11.44, 25.78], [-1.46, 7.35, 26.43], [-0.4, 9.39, 26.9], [1.94, 2.64, 27.05], [4.09, 4.7, 27.85], [1.01, 4.7, 27.62], [-3.14, 8.19, 27.74], [1.93, 6.69, 28.5], [-0.39, 7.05, 28.45], [-1.41, 9.07, 29.02], [-0.13, 12.12, 29.64], [1.37, 2.36, 29.89], [-1.55, 10.61, 30.59], [-4.61, 5.87, 7.84], [4.63, 6.99, 8.5], [-3.41, 4.25, 8.66], [1.87, 7.42, 9.3], [2.93, 9.38, 9.9], [-1.34, 2.69, 9.8], [0.81, 11.72, 10.47], [-2.27, 4.68, 10.69], [0.17, 8.22, 10.63], [-1.35, 6.74, 11.29], [2.91, 7.04, 11.44], [1.85, 9.07, 11.93], [-3.66, 4.99, 12.55], [-1.91, 2.37, 12.78], [-1.7, 5.87, 13.38], [1.6, 10.56, 13.56], [1.3, 7.04, 14.06], [-0.36, 4.39, 14.38], [5.09, 7.34, 15.04], [-0.45, 2.35, 15.55], [1.86, 9.69, 15.66], [-2.61, 4.69, 16.32], [0.9, 11.73, 16.32], [3.4, 8.21, 16.32], [-4.73, 6.74, 16.98], [6.14, 7.04, 17.1], [-1.5, 2.05, 17.6], [-0.36, 5.0, 18.26], [1.3, 9.39, 18.58], [-4.99, 5.87, 19.09], [-1.7, 3.52, 19.27], [4.6, 7.04, 19.77], [-3.65, 4.39, 20.09], [1.8, 7.34, 20.75], [2.85, 9.39, 21.25], [-1.44, 2.65, 21.37], [0.69, 11.73, 22.03], [-2.4, 4.69, 22.03], [0.1, 8.21, 22.03], [-1.44, 6.74, 22.69], [2.85, 7.04, 22.81], [1.8, 9.09, 23.31], [-3.65, 5.0, 23.97], [-1.99, 2.35, 24.29], [-1.7, 5.87, 24.79], [1.59, 10.56, 24.96], [1.36, 7.03, 25.54], [-0.38, 4.4, 25.78], [5.14, 7.35, 26.43], [-0.39, 2.35, 26.89], [1.92, 9.69, 27.07], [-2.49, 4.74, 27.93], [1.0, 11.74, 27.64], [3.45, 8.21, 27.71], [-4.68, 6.69, 28.52], [6.19, 7.06, 28.47], [-1.42, 2.04, 28.99], [-0.09, 5.07, 29.69], [1.42, 9.29, 29.96], [-1.56, 3.57, 30.58], [0.63, 5.19, 52.64], [3.23, 4.15, 52.35], [0.61, 5.56, 49.94], [3.3, 3.77, 49.65], [1.02, 3.96, 46.86], [-2.86, 9.16, 46.52], [1.1, 3.54, 44.13], [-2.93, 9.59, 43.79], [0.65, 5.1, 41.07], [3.21, 4.11, 40.73], [0.57, 5.52, 38.34], [3.28, 3.69, 38.0], [1.08, 4.08, 35.36], [-2.76, 9.21, 35.07], [1.25, 3.42, 32.65], [-2.88, 9.28, 32.45], [-0.69, 9.42, 52.64], [1.91, 8.38, 52.35], [-0.71, 9.79, 49.94], [1.99, 7.99, 49.65], [-0.29, 8.18, 46.86], [2.42, 6.35, 46.52], [-0.22, 7.76, 44.13], [2.34, 6.78, 43.79], [-0.67, 9.33, 41.07], [1.89, 8.34, 40.73], [-0.75, 9.74, 38.34], [1.97, 7.91, 38.0], [-0.13, 8.09, 35.26], [2.42, 6.42, 34.9], [-0.15, 7.59, 32.46], [1.92, 5.86, 31.29], [4.58, 6.6, 52.64], [0.59, 12.6, 52.35], [4.56, 6.97, 49.94], [0.67, 12.22, 49.65], [4.98, 5.36, 46.86], [1.1, 10.57, 46.52], [-1.54, 11.99, 44.13], [1.02, 11.0, 43.79], [4.6, 6.51, 41.07], [0.57, 12.56, 40.73], [4.53, 6.93, 38.34], [0.65, 12.14, 38.0], [4.86, 5.53, 35.58], [1.02, 10.59, 34.98], [-1.65, 12.3, 32.57], [0.83, 11.36, 32.27], [-3.32, 3.79, 52.64], [-0.72, 2.74, 52.35], [-3.35, 4.15, 49.94], [-0.65, 2.36, 49.65], [3.66, 9.59, 46.86], [-0.22, 0.72, 46.52], [3.73, 9.17, 44.13], [-0.29, 1.15, 43.79], [-3.31, 3.7, 41.07], [-0.74, 2.71, 40.73], [-3.38, 4.11, 38.34], [-0.67, 2.28, 38.0], [3.56, 9.56, 35.0], [-0.31, 0.79, 34.9], [3.56, 9.14, 32.13], [-0.63, 0.82, 32.08], [-4.64, 8.01, 52.64], [-2.04, 6.97, 52.35], [-4.66, 8.38, 49.94], [-1.97, 6.58, 49.65], [-4.25, 6.77, 46.86], [-1.54, 4.94, 46.52], [-4.17, 6.35, 44.13], [-1.61, 5.37, 43.79], [-4.62, 7.92, 41.07], [-2.06, 6.93, 40.73], [-4.7, 8.34, 38.34], [-1.99, 6.51, 38.0], [-4.34, 6.88, 35.29], [-1.61, 4.96, 34.93], [-4.16, 6.79, 32.39], [-1.79, 5.51, 32.34]], "relaxed_positions_A": [[1.98, 5.87, 7.84], [-1.96, 6.99, 8.5], [3.18, 4.25, 8.66], [-4.72, 7.42, 9.3], [-3.66, 9.38, 9.9], [-1.34, 9.73, 9.8], [0.81, 4.68, 10.47], [4.32, 4.68, 10.69], [0.17, 1.18, 10.63], [5.24, 6.74, 11.29], [-3.68, 7.04, 11.44], [1.85, 2.03, 11.93], [2.93, 4.99, 12.55], [-1.91, 9.41, 12.78], [4.89, 5.87, 13.38], [1.6, 3.52, 13.56], [-5.28, 7.04, 14.06], [-0.36, 11.43, 14.38], [-1.5, 7.34, 15.04], [-0.45, 9.39, 15.55], [1.86, 2.65, 15.66], [3.98, 4.69, 16.32], [0.9, 4.69, 16.32], [-3.19, 8.21, 16.32], [1.86, 6.74, 16.98], [-0.45, 7.04, 17.1], [-1.5, 9.09, 17.6], [-0.36, 12.04, 18.26], [1.3, 2.35, 18.58], [1.6, 5.87, 19.09], [-1.7, 10.56, 19.27], [-1.99, 7.04, 19.77], [2.93, 4.39, 20.09], [-4.79, 7.34, 20.75], [-3.74, 9.39, 21.25], [-1.44, 9.69, 21.37], [0.69, 4.69, 22.03], [4.19, 4.69, 22.03], [0.1, 1.17, 22.03], [5.15, 6.74, 22.69], [-3.74, 7.04, 22.81], [1.8, 2.05, 23.31], [2.93, 5.0, 23.97], [-1.99, 9.39, 24.29], [4.89, 5.87, 24.79], [1.6, 3.52, 24.96], [-5.28, 7.02, 25.5], [-0.37, 11.42, 25.78], [-1.52, 7.34, 26.46], [-0.47, 9.38, 26.96], [1.87, 2.63, 27.05], [4.06, 4.71, 27.8], [0.94, 4.69, 27.7], [-3.22, 8.17, 27.75], [1.86, 6.72, 28.42], [-0.43, 7.06, 28.51], [-1.53, 9.05, 29.04], [-0.22, 12.09, 29.71], [1.32, 2.35, 29.9], [-1.69, 10.59, 30.6], [-4.61, 5.87, 7.84], [4.63, 6.99, 8.5], [-3.41, 4.25, 8.66], [1.87, 7.42, 9.3], [2.93, 9.38, 9.9], [-1.34, 2.69, 9.8], [0.81, 11.72, 10.47], [-2.27, 4.68, 10.69], [0.17, 8.22, 10.63], [-1.35, 6.74, 11.29], [2.91, 7.04, 11.44], [1.85, 9.07, 11.93], [-3.66, 4.99, 12.55], [-1.91, 2.37, 12.78], [-1.7, 5.87, 13.38], [1.6, 10.56, 13.56], [1.3, 7.04, 14.06], [-0.36, 4.39, 14.38], [5.09, 7.34, 15.04], [-0.45, 2.35, 15.55], [1.86, 9.69, 15.66], [-2.61, 4.69, 16.32], [0.9, 11.73, 16.32], [3.4, 8.21, 16.32], [-4.73, 6.74, 16.98], [6.14, 7.04, 17.1], [-1.5, 2.05, 17.6], [-0.36, 5.0, 18.26], [1.3, 9.39, 18.58], [-4.99, 5.87, 19.09], [-1.7, 3.52, 19.27], [4.6, 7.04, 19.77], [-3.65, 4.39, 20.09], [1.8, 7.34, 20.75], [2.85, 9.39, 21.25], [-1.44, 2.65, 21.37], [0.69, 11.73, 22.03], [-2.4, 4.69, 22.03], [0.1, 8.21, 22.03], [-1.44, 6.74, 22.69], [2.85, 7.04, 22.81], [1.8, 9.09, 23.31], [-3.65, 5.0, 23.97], [-1.99, 2.35, 24.29], [-1.7, 5.87, 24.79], [1.59, 10.56, 24.96], [1.3, 7.03, 25.49], [-0.36, 4.38, 25.78], [5.08, 7.34, 26.47], [-0.45, 2.34, 26.96], [1.84, 9.69, 27.07], [-2.56, 4.72, 27.83], [0.91, 11.74, 27.72], [3.39, 8.22, 27.71], [-4.77, 6.69, 28.44], [6.12, 7.08, 28.57], [-1.54, 2.05, 29.02], [-0.23, 5.04, 29.68], [1.36, 9.29, 29.96], [-1.62, 3.58, 30.64], [0.58, 5.19, 52.67], [3.18, 4.15, 52.39], [0.56, 5.56, 49.97], [3.26, 3.76, 49.68], [0.98, 3.95, 46.89], [-2.9, 9.16, 46.55], [1.05, 3.53, 44.16], [-2.98, 9.59, 43.82], [0.6, 5.1, 41.1], [3.16, 4.11, 40.76], [0.52, 5.52, 38.37], [3.24, 3.69, 38.03], [1.05, 4.03, 35.38], [-2.79, 9.17, 35.12], [1.14, 3.4, 32.68], [-3.0, 9.34, 32.52], [-0.73, 9.42, 52.67], [1.86, 8.37, 52.39], [-0.76, 9.78, 49.97], [1.94, 7.99, 49.68], [-0.34, 8.18, 46.89], [2.37, 6.35, 46.55], [-0.27, 7.76, 44.16], [2.29, 6.78, 43.82], [-0.72, 9.32, 41.1], [1.85, 8.34, 40.76], [-0.79, 9.74, 38.37], [1.92, 7.91, 38.03], [-0.13, 8.05, 35.26], [2.37, 6.39, 34.97], [-0.16, 7.6, 32.49], [1.84, 5.85, 31.09], [4.54, 6.6, 52.67], [0.55, 12.6, 52.39], [4.51, 6.97, 49.97], [0.62, 12.21, 49.68], [4.93, 5.36, 46.89], [1.05, 10.57, 46.55], [-1.59, 11.98, 44.16], [0.98, 11.0, 43.82], [4.55, 6.51, 41.1], [0.53, 12.56, 40.76], [4.48, 6.93, 38.37], [0.6, 12.14, 38.03], [4.86, 5.52, 35.54], [1.01, 10.54, 35.02], [-1.64, 12.26, 32.64], [0.83, 11.38, 32.24], [-3.37, 3.78, 52.67], [-0.77, 2.74, 52.39], [-3.39, 4.15, 49.97], [-0.7, 2.36, 49.68], [3.61, 9.58, 46.89], [-0.27, 0.71, 46.55], [3.69, 9.17, 44.16], [-0.34, 1.14, 43.82], [-3.35, 3.69, 41.1], [-0.79, 2.7, 40.76], [-3.43, 4.11, 38.37], [-0.72, 2.28, 38.03], [3.53, 9.49, 34.98], [-0.33, 0.77, 34.91], [3.52, 9.12, 32.16], [-0.7, 0.79, 31.99], [-4.69, 8.01, 52.67], [-2.09, 6.96, 52.39], [-4.71, 8.38, 49.97], [-2.02, 6.58, 49.68], [-4.3, 6.77, 46.89], [-1.59, 4.94, 46.55], [-4.22, 6.35, 44.16], [-1.66, 5.37, 43.82], [-4.67, 7.92, 41.1], [-2.11, 6.93, 40.76], [-4.75, 8.33, 38.37], [-2.03, 6.5, 38.03], [-4.39, 6.86, 35.34], [-1.63, 4.91, 34.97], [-4.18, 6.75, 32.47], [-1.79, 5.51, 32.4]], "largest_force_eV_per_A": 0.013}, "notes_on_the_results": {"warnings": ["Alone, the slab of CaIr₂P₂ has states deep in its gap, as a face that isn't fully reconstructed does. Its bare levels, the dipole and the work may therefore be far from a real surface's, and so may the line-up where the crystals hardly bond.", "The joined cell has rearranged, moving an atom of Sn in SnSe by 1.5 Å, and another search could end elsewhere."]}, "run_times": ["structure search with the learned potential PET-MAD and D3 (200 atoms): 264 s on 16 vCPUs (AMD EPYC).", "r²SCAN+rVV10 potentials and edges of a bulk crystal in our DFT code, 2 runs (8 to 15 atoms): 7 to 18 s each on 16 vCPUs (AMD EPYC).", "HSE06 band edges of a bulk crystal in our DFT code (15 atoms): 17 s on 60 vCPUs (AMD EPYC).", "HSE06 band edges of a bulk crystal in our DFT code (8 atoms): 15 s on 16 vCPUs (AMD EPYC).", "r²SCAN+rVV10 relaxation of a slab in our DFT code, 3 runs (80 to 200 atoms): 79 to 2,706 s each on 16 vCPUs (AMD EPYC).", "r²SCAN+rVV10 single point of a slab in our DFT code, 3 runs (80 to 200 atoms): 54 to 565 s each on 16 vCPUs (AMD EPYC, Intel Xeon)."]}